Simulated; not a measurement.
{"film": "amorphous InGaZnO₄ (cooled at 3 K/ps)", "defect": "two H in an oxygen vacancy", "series": "Pairs of H in oxygen vacancies in amorphous InGaZnO₄ (cooled at 3 K/ps), from site to site", "method": "Plane-wave PAW DFT in our DFT code, at the one k-point (¼, ¼, ¼) and at the film's own fixed lattice. r²SCAN found the structures, with the middle of a smooth cutoff at 330 eV in the searches and then at 540 eV. HSE06, DD-PBE0 and HISS are single points at those structures, at 510 eV. DD-PBE0 has 1/ε∞ = 0.275 of exact exchange, by the film's calculated ε∞, and HISS is a double range-separated hybrid. An even number of electrons was relaxed without spin, and then tested for a lower magnetic state in r²SCAN, but in the hybrids only at saddles with a narrow gap. \"HSE06, relaxed\" is no single point, but has each structure converged again in HSE06. At each charge DFT relaxed starting structures about the site, and for a full shell that stayed there a learned potential proposed more. The lowest form at the site was taken, which needn't be the lowest in the cell. Where hops were searched, it then settled, step by step, into any lower minimum that it reaches with its electrons kept, either over less than 0.2 eV or, if that minimum is no hop away, by a way no higher than its lowest hop. Values are for the settled form unless they say otherwise. At charge 0 only forms with both H on metals were searched, and others may lie lower. At +2, which was searched less widely, the pair is H₂, or one H on metal with a hydroxyl near it. A hop moves an O or H by over 1.5 Å to another site, or changes what an H is bonded to. It keeps any trapped electrons at every minimum and saddle on its way, and in r²SCAN has a barrier back of at least 0.15 eV. Its barrier is r²SCAN's highest saddle over the start, with no zero-point energy or correction for images. Where it has several, those within 0.1 eV of that one were tested too, and some lower ones, as where its prefactor is large. Its rate adds the waiting time over any of them that lengthens the wait by a quarter or more in some method. An untested one may still be the slowest. A rate is along that one way, and counts no time in any minimum but the start. A hop's end may fall further. A single hop may be undone, so these aren't the activation energies of diffusion. Climbing-image nudged elastic bands (NEBs) ran towards the likeliest neighbouring minima. A saddle was sought at each hump, and any that converged was relaxed down both sides, until saddles, or NEBs with no hump, joined the two ends, or a few rounds had run. The lowest hops found are given, with each sort of end in turn. Rates are from harmonic transition-state theory with quantum modes and no thermal expansion, times Skodje and Truhlar's tunnelling factor for a parabolic barrier. A prefactor is one saddle's rate divided by exp(−barrier/kT), so it includes the zero-point energy, which the barrier leaves out. Every method's rate has r²SCAN's prefactor, in which any other mode within 15 cm⁻¹ of zero counts as 15. The modes are the whole cell's, at the lower cutoff. Structures and charges are r²SCAN's. In, Ga and Zn count as bonded to O within 2.65, 2.35 and 2.5 Å, and to H within 2.45, 2.2 and 2.25. A bond to O is broken or made if it passes that by 0.15 Å on both sides. Coordinates are in Å from the O, the vacant site, the H or the middle of two H.", "film's_making": "The film is modelled by 8 cubic, periodic and stoichiometric cells of 168 atoms, with no surface and no hydrogen of their own. A learned potential cooled each from a melt, at 3 K/ps from 1,900 to 700 K, at no pressure. r²SCAN relaxed the cells to zero pressure, though a cube keeps a shear stress of about 1 GPa, and aged them: it put a vacancy (neutral, and +2) or a proton at each O, or a hydride beside each metal atom, relaxed, undid that and relaxed again, and kept any form that was over 0.04 eV lower with no O–O or metal–metal bond. A wider search can still find lower ones. A sputtered or ALD film isn't made so, and its structure may differ.", "known_errors": "At 34 sites r²SCAN's search was repeated with twice the effort and another seed. Of their 50 lowest barriers, 37 stayed within 0.05 eV. The rest moved by a median of 24%, and three several-fold, mostly as the defect began in another form. At the full cutoff and with opposite finite differences, 12 hops' r²SCAN prefactors moved by 0.08 of a decade (root mean square; 20%), but the harmonic approximation itself wasn't tested. Converged again in cells eight times as large, in r²SCAN at the lower cutoff, 61 barriers moved by 0.10 eV (root mean square; 12% of their mean), and most where the defect rearranges the film widely. Nine more had saddles whose filled level lay over r²SCAN's conduction edge or within 0.3 eV of it, and at least four of those ionised. Even with their electrons kept at the defect, the nine fell by 25% on average (17% in HSE06 at those structures), and two by over 75%. At the same structures, 31 r²SCAN barriers differed in VASP by 0.05 eV (root mean square; 6%). Against the RPA at the same structures, 36 barriers of defects with H were on average 12% lower in r²SCAN, and 7 to 8% in HSE06 and DD-PBE0, while HISS's scattered by 12%. For 24 of bare vacancies, the root mean square difference was 5% in HSE06 and DD-PBE0, 10% in r²SCAN and 14% in HISS.", "lab_check": "We found no measured barrier or rate that is known to be this defect's, so these values are unchecked. Models of films' anneals and transistors' drift that were built on like calculations have missed their tests against measurements.", "cell": {"atoms": "In24 Ga24 Zn24 O96", "side_Å": 12.9, "film's_density_g/cm³": 5.88}, "site": "cell 7, site 114 (In3Zn), an O that was chosen at random, apart from its cell's others", "charges": [{"charge": "0", "start": {"vacant_O_site_in_the_perfect_film": {"its_metals_(and_how_many_O_each_has)": "Zn at 1.98 Å (4 O), In at 2.15 Å (7 O), In at 2.17 Å (6 O), In at 2.19 Å (5 O)", "Bader_charge_e": -1.29, "electron's_potential_energy_over_the_mean_at_O_eV": 0.35}, "hydrogen_is": "two H on metals", "hydrogen": [{"nearest_O_Å": 2.55, "its_metals": "In at 1.97 Å (5 O), In at 2.03 Å (6 O)", "other_H_Å": 2.35, "Bader_charge_e": -0.53}, {"nearest_O_Å": 2.607, "its_metals": "Zn at 1.66 Å (3 O), In at 2.13 Å (4 O)", "other_H_Å": 2.35, "Bader_charge_e": -0.47}]}, "search": "61 relaxations at neighbouring places, 17 NEBs and 18 saddles", "ionising": "It can give electrons to the conduction band, as it becomes H₂. In r²SCAN the lowest such way found has its top 1.09 eV over the start. That is only an upper bound, and has no rate, since the band lies well over its true edge at this k-point.", "hops": [{"hop": "H moves among the metals", "saddles_on_the_way": 1, "H_moves_Å": [0.44, 3.22], "film's_change": {"furthest_move": "Zn by 1.27 Å", "move_over_0.5_Å": "3 Zn and 4 O", "bonds_broken": "4 Zn–O", "bonds_made": "4 Zn–O"}, "saddle": {"its_unstable_mode_moves_most": "O", "hydrogen": [{"nearest_O_Å": 2.617, "its_metals": "In at 1.95 Å (5 O), In at 1.96 Å (6 O)", "other_H_Å": 2.424, "Bader_charge_e": -0.5}, {"nearest_O_Å": 2.406, "its_metals": "Zn at 1.61 Å (3 O), Zn at 1.96 Å (4 O)", "other_H_Å": 2.424, "Bader_charge_e": -0.43}], "moving_O's_metals": "Ga at 1.82 Å (4 O), Zn at 1.97 Å (4 O), In at 2.17 Å (5 O)", "atoms_within_3.5_Å_of_the_moving_O_xyz": "O 0.00 0.00 0.00; Ga 0.85 -1.09 1.18; Zn -1.57 0.02 -1.19; In 0.96 1.88 -0.51; H -0.03 0.14 -2.40; Zn 0.78 -1.23 -2.19; O 0.01 2.70 1.14; O 1.43 -0.13 2.63; O -0.18 -2.63 1.45; O 2.43 -1.74 0.46; O 2.87 0.98 0.36; O -2.50 -1.76 -0.53; O -2.93 1.11 -0.08; H 2.00 1.43 -2.10; Zn -1.86 2.44 1.03; O -0.35 2.78 -1.93", "imaginary_wavenumber_cm⁻¹": 60}, "end": {"hydrogen_is": "two H on metals", "hydrogen": [{"nearest_O_Å": 2.573, "its_metals": "In at 1.93 Å (5 O), In at 2.07 Å (6 O)", "other_H_Å": 3.554, "Bader_charge_e": -0.49}, {"nearest_O_Å": 2.395, "its_metals": "Zn at 1.62 Å (3 O), Zn at 1.79 Å (4 O), In at 2.17 Å (5 O)", "other_H_Å": 3.554, "Bader_charge_e": -0.48}]}, "end_over_the_start_eV": {"r²SCAN": -0.02, "HSE06": -0.02, "DD-PBE0": -0.01, "HISS": -0.01, "HSE06, relaxed": -0.01}, "barrier_eV": {"r²SCAN": 0.52, "HSE06": 0.59, "DD-PBE0": 0.6, "HISS": 0.68}, "barrier's_range_across_methods": {"eV": 0.15, "percent_of_their_mean": 26}, "zero-point_change_eV": 0.0, "rates": {"100 °C": {"prefactor_THz": 2.5, "log10_of_the_rate_per_second": {"r²SCAN": 5.3, "HSE06": 4.5, "DD-PBE0": 4.2, "HISS": 3.2}, "range_in_decades": 2.1, "H's_rate_over_D's": 0.9}, "250 °C": {"prefactor_THz": 2.7, "log10_of_the_rate_per_second": {"r²SCAN": 7.4, "HSE06": 6.8, "DD-PBE0": 6.6, "HISS": 5.9}, "range_in_decades": 1.5, "H's_rate_over_D's": 0.9}, "400 °C": {"prefactor_THz": 2.8, "log10_of_the_rate_per_second": {"r²SCAN": 8.5, "HSE06": 8.0, "DD-PBE0": 7.9, "HISS": 7.4}, "range_in_decades": 1.2, "H's_rate_over_D's": 0.9}}, "notes": ["At the saddle, a run in relaxed HSE06 failed."]}, {"hop": "H moves among the metals", "saddles_on_the_way": 2, "H_moves_Å": [1.81, 1.45], "film's_change": {"furthest_move": "O by 1.36 Å", "move_over_0.5_Å": "2 O and 1 Zn", "bonds_broken": "1 In–O and 1 Zn–O", "bonds_made": "2 In–O and 3 Zn–O"}, "saddle": {"its_unstable_mode_moves_most": "O", "hydrogen": [{"nearest_O_Å": 2.478, "its_metals": "In at 1.78 Å (4 O), In at 2.08 Å (5 O)", "other_H_Å": 2.229, "Bader_charge_e": -0.42}, {"nearest_O_Å": 2.537, "its_metals": "Zn at 1.65 Å (3 O), In at 1.95 Å (5 O)", "other_H_Å": 2.229, "Bader_charge_e": -0.46}], "moving_O's_metals": "Ga at 1.83 Å (5 O), In at 2.06 Å (5 O)", "atoms_within_3.5_Å_of_the_moving_O_xyz": "O 0.00 0.00 0.00; Ga -0.97 1.54 -0.24; In 1.73 -0.62 0.92; H 2.17 -0.46 -1.11; Zn -1.02 -0.17 2.28; In 1.22 0.40 -2.34; O -2.50 0.53 -0.78; Zn -0.82 -2.54 0.20; O -0.83 -2.17 -1.67; O -0.50 1.86 -2.12; O 0.86 -0.20 2.74; O -1.40 1.87 1.72; O -2.16 -1.59 1.27; O 1.06 -2.80 0.78; In -1.84 -0.55 -2.48; O 0.14 3.15 0.03; O 3.28 0.81 0.81", "imaginary_wavenumber_cm⁻¹": 146}, "end": {"hydrogen_is": "two H on metals", "hydrogen": [{"nearest_O_Å": 2.388, "its_metals": "In at 1.73 Å (4 O), In at 2.12 Å (5 O)", "other_H_Å": 2.06, "Bader_charge_e": -0.4}, {"nearest_O_Å": 2.41, "its_metals": "Zn at 1.70 Å (3 O), In at 1.90 Å (5 O)", "other_H_Å": 2.06, "Bader_charge_e": -0.47}]}, "end_over_the_start_eV": {"r²SCAN": 0.32, "HSE06": 0.26, "DD-PBE0": 0.24, "HISS": 0.15}, "barrier_eV": {"r²SCAN": 0.62, "HSE06": 0.6, "DD-PBE0": 0.59, "HISS": 0.56, "HSE06, relaxed": 0.61}, "barrier's_range_across_methods": {"eV": 0.06, "percent_of_their_mean": 10}, "zero-point_change_eV": 0.04, "rates": {"100 °C": {"prefactor_THz": 1.5, "log10_of_the_rate_per_second": {"r²SCAN": 3.8, "HSE06": 4.1, "DD-PBE0": 4.1, "HISS": 4.6, "HSE06, relaxed": 4.0}, "range_in_decades": 0.8, "H's_rate_over_D's": 0.8}, "250 °C": {"prefactor_THz": 2.1, "log10_of_the_rate_per_second": {"r²SCAN": 6.3, "HSE06": 6.5, "DD-PBE0": 6.6, "HISS": 6.9, "HSE06, relaxed": 6.5}, "range_in_decades": 0.6, "H's_rate_over_D's": 0.9}, "400 °C": {"prefactor_THz": 2.5, "log10_of_the_rate_per_second": {"r²SCAN": 7.7, "HSE06": 7.9, "DD-PBE0": 8.0, "HISS": 8.2, "HSE06, relaxed": 7.9}, "range_in_decades": 0.4, "H's_rate_over_D's": 0.9}}, "notes": ["At the end, relaxing in HSE06 led to another structure, with a move of 0.7 Å, so that has no value."]}, {"hop": "H moves among the metals", "saddles_on_the_way": 3, "H_moves_Å": [0.39, 4.3], "film's_change": {"furthest_move": "Zn by 1.04 Å", "move_over_0.5_Å": "4 Zn and 2 O", "bonds_broken": "4 Zn–O", "bonds_made": "1 In–O and 4 Zn–O"}, "saddle": {"its_unstable_mode_moves_most": "H", "hydrogen": [{"nearest_O_Å": 2.595, "its_metals": "In at 1.94 Å (5 O), In at 2.10 Å (6 O)", "other_H_Å": 3.595, "Bader_charge_e": -0.5}, {"nearest_O_Å": 2.205, "its_metals": "In at 1.69 Å (4 O), Zn at 2.08 Å (4 O)", "other_H_Å": 3.595, "Bader_charge_e": -0.3}], "atoms_within_3.5_Å_of_the_moving_H_xyz": "H 0.00 0.00 0.00; In -0.72 0.32 1.50; Zn 0.27 1.06 -1.77; O 1.85 -1.16 0.33; O 0.00 -0.79 -2.13; O -2.42 -0.45 -0.06; Zn 2.24 0.78 0.97; Ga 1.48 -1.60 -1.41; O 0.74 1.93 1.58; Zn -1.69 -1.59 -1.41; O 2.09 1.42 -1.09; O -1.25 2.31 -1.17; Zn 0.04 3.18 0.16; O -2.37 1.69 1.73", "imaginary_wavenumber_cm⁻¹": 142}, "end": {"hydrogen_is": "two H on metals", "hydrogen": [{"nearest_O_Å": 2.556, "its_metals": "In at 1.93 Å (5 O), In at 1.97 Å (6 O)", "other_H_Å": 4.817, "Bader_charge_e": -0.48}, {"nearest_O_Å": 2.316, "its_metals": "Zn at 1.65 Å (3 O), Zn at 1.83 Å (4 O), In at 2.06 Å (5 O)", "other_H_Å": 4.817, "Bader_charge_e": -0.46}]}, "end_over_the_start_eV": {"r²SCAN": -0.09, "HSE06": -0.04, "DD-PBE0": -0.03, "HISS": 0.02, "HSE06, relaxed": -0.03}, "barrier_eV": {"r²SCAN": 0.69, "HSE06": 0.62, "DD-PBE0": 0.6, "HISS": 0.54, "HSE06, relaxed": 0.63}, "barrier's_range_across_methods": {"eV": 0.16, "percent_of_their_mean": 25}, "zero-point_change_eV": 0.03, "rates": {"100 °C": {"prefactor_THz": 0.33, "log10_of_the_rate_per_second": {"r²SCAN": 2.2, "HSE06": 3.2, "DD-PBE0": 3.5, "HISS": 4.3, "HSE06, relaxed": 3.0}, "range_in_decades": 2.1, "H's_rate_over_D's": 1.1}, "250 °C": {"prefactor_THz": 0.42, "log10_of_the_rate_per_second": {"r²SCAN": 4.9, "HSE06": 5.7, "DD-PBE0": 5.9, "HISS": 6.4, "HSE06, relaxed": 5.5}, "range_in_decades": 1.5, "H's_rate_over_D's": 1.0}, "400 °C": {"prefactor_THz": 0.46, "log10_of_the_rate_per_second": {"r²SCAN": 6.5, "HSE06": 7.1, "DD-PBE0": 7.2, "HISS": 7.6, "HSE06, relaxed": 6.9}, "range_in_decades": 1.2, "H's_rate_over_D's": 1.1}}}]}], "note_on_the_runs": "A run of rough relaxations has up to four, with the time of all and the steps of the longest.", "run_times": ["rough r²SCAN relaxations of a search, in our DFT code, 16 runs (169 atoms): 292 to 853 s each on 8 vCPUs (AMD EPYC, Intel Xeon).", "rough r²SCAN bands, with their saddles and descents, in our DFT code, 17 runs (169 atoms): 204 to 2,033 s each on 8 vCPUs (AMD EPYC, Intel Xeon).", "r²SCAN saddle search and single point, in our DFT code, 4 runs (169 atoms): 227 to 577 s each on 8 vCPUs (AMD EPYC).", "single points in HSE06, DD-PBE0, HISS, with the search for lower states, in our DFT code, 6 runs (169 atoms): 38 to 49 s each on one H200.", "r²SCAN relaxation and single point, in our DFT code, 3 runs (169 atoms): 223 to 234 s each on 8 vCPUs (AMD EPYC).", "HSE06 relaxation and single point, in our DFT code, 3 runs (169 atoms): 22 s each on one H200.", "the whole cell's rough r²SCAN force constants, by finite differences, in our DFT code, 4 runs (169 atoms): 163 to 195 s each on one H200.", "HSE06 saddle search and single point, in our DFT code, 2 runs (169 atoms): 27 to 40 s each on one H200."]}